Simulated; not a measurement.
{"formula": "BaNi3Au2", "space_group": "P6/mmm", "property": "Bader charges", "method": {"name": "r²SCAN, with Bader's analysis of the density", "program": "our DFT code", "known_error": "In our tests on over 100 crystals, our DFT code's and VASP's mean charges of an element differed by 0.01 e in the median, and by about 0.3 e at most, in perchlorates, where our DFT code's match a calculation with all the electrons."}, "notes": ["A Bader charge is not an oxidation state: in a salt it's usually smaller, and in an alloy it also counts how the atoms share the space.", "Our own script averages the atoms' charges, and gives any maximum of the density on a bond between two like atoms of a non-metal or metalloid to those atoms.", "Electrons between the atoms, as in an electride, count as an atom's unless the density has a maximum there.", "The values leave out spin–orbit coupling.", "The remaining notes are on the crystal's structure and ground state.", "r²SCAN can give a metal moments that are too large, or that the real one lacks, and can choose the wrong order."], "caution": "The crystal's structure or ground state is in some doubt; see the notes after the results.", "values": {"mean_charges_e": {"Ba": 1.27, "Ni": 0.03, "Au": -0.68}, "mean_basin_volumes_Å3": {"Ba": 23.1, "Ni": 14.6, "Au": 20.4}}, "structure": {"cell": {"a": 5.49, "c": 4.133}, "sites": [["Ba", "1a", 0, 0, 0], ["Ni", "3g", 0.5, 0, 0.5], ["Au", "2c", "1/3", "2/3", 0]], "relaxed_in": "r²SCAN", "starting_structure": "a guess, made by putting other elements into a known structure and scaling its cell"}, "ground_state": {"method": "r²SCAN", "program": "our DFT code", "energy_above_hull_meV_per_atom": 288, "magnetic_order": "ferromagnetic", "kind_of_order_is_decided_in_this_method": false}, "notes_on_the_results": {"notes": ["The remaining notes are on the crystal's structure and ground state.", "The magnetic order is undecided, since the lowest states are too close to rank with confidence."]}, "run_times": {"this_property": ["Our DFT code, r²SCAN single point with Bader charges (6 atoms, 1,200 k-points, spin-polarised): 69 s on 4 vCPUs (AMD EPYC)."]}}